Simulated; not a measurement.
{"formula": "Sc3CI5", "space_group": "P-1", "property": "orbital make-up of the electronic states", "method": {"name": "r²SCAN+rVV10, with Löwdin's projections of the states", "program": "our DFT code", "known_error": "In our tests on 61 crystals, our DFT code and VASP agreed within 0.05 eV on a centre and 1 point on a share nine times in ten, but another choice of orbitals often changes a share by 10 to 60% of itself, and typically moves a centre by 0.1 eV, or by 0.3 for an early metal's d and 0.7 for a metal's p."}, "notes": ["Our DFT code projects the states on free atoms' orbitals, made orthogonal by Löwdin's method, and our own script averages over energy, so counts and shares are approximate.", "A shell's centre is the mean energy of the middle 80% of its filled states, over all its element's atoms, and its marks are the means around their 10% and 90% points. Its count includes its share of the bonds, so a formally empty shell has one too.", "Energies are from the valence-band top, and states are counted down to −17 eV. A shell may have gaps between its marks, so its centre is a mean and needn't be a level. Weight in a distant band can pull a mark far out, and the centre too.", "The shares of the highest filled and the lowest empty state are means over any states that are degenerate with them. Those within 0.3 eV can differ, since a flatter band nearby can outweigh that state.", "The rest of the states lies in shells that aren't named, such as most elements' outer s, or in no orbital, as between the atoms. Most metals' empty p shells aren't projected on, so their neighbours' counts and shares take in part of that weight.", "The d shell of Sc is wide enough to take in part of the neighbours' states, so its weight in the filled states can be too high.", "These states are calculated without spin–orbit coupling, which would split I 5p."], "caution": "The crystal's structure or ground state is in some doubt; see the notes after the results.", "structure": {"cell": {"a": 7.23, "b": 9.113, "c": 9.074, "alpha": 107.16, "beta": 104.65, "gamma": 96.67}, "sites": [["Sc", "2i", 0.0237, 0.4278, 0.2518], ["Sc", "2i", 0.0965, 0.2871, 0.5337], ["Sc", "2i", 0.3754, 0.676, 0.6327], ["C", "2i", 0.0974, 0.5423, 0.531], ["I", "2i", 0.087, 0.3219, 0.8569], ["I", "2i", 0.1888, 0.1505, 0.2348], ["I", "2i", 0.2627, 0.957, 0.5878], ["I", "2i", 0.3523, 0.7729, 0.9535], ["I", "2i", 0.455, 0.5944, 0.3125]], "relaxed_in": "r²SCAN+rVV10", "starting_structure": "a guess, made by putting other elements into another crystal's structure, and relaxing or resizing it with learned potentials"}, "values": {"filled_shells": {"Sc 3d": {"electrons_per_atom": 1.8, "centre_eV": -3.05, "lower_mark_eV": null, "upper_mark_eV": -0.1}, "C 2p": {"electrons_per_atom": 3.3, "centre_eV": null, "lower_mark_eV": null, "upper_mark_eV": -1.4}, "I 5p": {"electrons_per_atom": 5.3, "centre_eV": -3.89, "lower_mark_eV": -5.4, "upper_mark_eV": -2.6}}, "shares_within_0.3_eV_of_the_valence_band_top_percent": {"Sc 3d": 94, "I 5p": 2, "the rest": 5}, "shares_within_0.3_eV_of_the_conduction_band_bottom_percent": {"Sc 3d": 81, "I 5p": 13, "the rest": 6}, "shares_of_the_highest_filled_state_percent": {"Sc 3d": 94, "I 5p": 1, "the rest": 4}, "shares_of_the_lowest_empty_state_percent": {"Sc 3d": 80, "I 5p": 13, "the rest": 7}}, "ground_state": {"method": "r²SCAN+rVV10", "program": "our DFT code", "energy_above_hull_meV_per_atom": 0, "magnetic_order": "none"}, "notes_on_the_results": {"notes": ["Part of C 2p lies far down, among the s bands, which pull its lower mark down to −9.3 eV, and can pull its centre too, which comes out at −4.64 eV, so neither is given as a value.", "Part of Sc 3d lies far down, among the s bands, which pull its lower mark down to −8.3 eV, so that isn't given as a value.", "The remaining notes are on the crystal's structure and ground state.", "At its size, the gap in r²SCAN+rVV10 is typically 20 to 40% too narrow, by our tests, and can be under half the real one."]}, "run_times": {"this_property": ["Our DFT code, r²SCAN+rVV10 single point with density of states (18 atoms, 80 k-points, 392-point k-mesh for the density of states): 2.6 min on 16 vCPUs (Intel Xeon)."]}}